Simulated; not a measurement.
{"material": "P-4m2 Ga₂AsP(112) [zincblende (110)] on P-4m2 InGaSb₂(100) [zincblende (110)]", "family": "junctions of semiconductors and insulators", "design": {"substrate": "InGaSb2", "film": "Ga2AsP", "fit": 1}, "method": "One abrupt interface between two stoichiometric slabs in vacuum, at 0 K, with the film strained to the substrate. Indices are on the axes of each space group's standard setting. Each crystal was relaxed beforehand in r²SCAN+rVV10 in VASP. The learned potential PET-MAD ranked its faces and endings, and with D3 chose the arrangement, and but for magnetic metals and some other magnets set the film's thinning and inner displacements and each slab's far face, which DFT holds as they are. r²SCAN+rVV10 in our DFT code (PAW, 480 eV, dipole correction) relaxed up to 6 Å on each side of the interface, and the same atoms of each slab alone, for up to three pairs of endings. The values are those of the pair with the highest work of separation less the cost of its two cuts, which is the potential's less what the bare slabs gain in DFT. Band edges are those of the unstrained bulk crystals in HSE06, plus any spin–orbit shift from r²SCAN in VASP, lined up by the atoms' potentials in each slab's middle, and followed to the interface along any field there.", "check_against_measurements": {"summary": "The valence offsets were compared with published measurements on 103 pairs, whatever face was measured, and the conduction offsets on 40, many of them derived from measured gaps. They were 0.91 and 0.93 eV off (root mean square). Half of the valence offsets were within 0.38 eV, but 19 missed by over 1 eV, and the worst by 3.9 eV. Sorted afterwards, those with a face that is said to be made neutral by a partly filled plane, or with a warning of a field, did no better than predicting no change, and those with a gap of over 6 eV were about 1.2 eV off. The work and the dipole are unchecked. About a fifth of the library was added after this comparison: most of its magnets, ordered alloys and semimetals, every crystal of over 24 atoms, and those with Pr, Nd or a noble gas.", "properties": {"valence offset": {"bar": "missed, with a mean error in a change of 0.92 eV, against a bar of 0.35 and 1.76 for predicting no change", "least_change_taken_as_resolved": "0.95 eV"}, "conduction offset": {"bar": "missed, with a mean error in a change of 0.70 eV, against a bar of 0.35 and 1.42 for predicting no change", "least_change_taken_as_resolved": "0.95 eV"}}}, "warnings": ["Under this face, InGaSb₂'s ordered cell has planes with unlike shares of In and Ga, where a random alloy's are alike. So its bare levels and the values belong to this ordering and ending, and needn't be the alloy's.", "InGaSb₂ is a small ordered cell, which stands for a crystal whose mixed atoms are usually disordered. Its gap and band edges may differ from a random one's by a few tenths of an eV.", "Ga₂AsP is a small ordered cell, which stands for a crystal whose mixed atoms are usually disordered. Its gap and band edges may differ from a random one's by a few tenths of an eV.", "Nothing tests how far the two crystals would react in time, or whether this interface could be grown. Other faces, endings or oxygen contents can give very different values."], "caution": "Some of these results are doubtful; see the notes after them.", "substrate": {"formula": "InGaSb2", "space_group": "P-4m2", "lattice_lengths_A": [4.445, 4.445, 6.388], "face": "(100)", "cells_in_the_ending": 1, "outer_planes_before_relaxing": "InSb, GaSb at 2.2 Å", "on_the_relaxed_bare_face": "each element's outermost atom lies at a depth of 0.0 Å for Sb, 0.7 Å for In and 2.4 Å for Ga", "hse06_gap_eV": 0.11, "r2scan_rvv10_gap_without_spin_orbit_coupling_eV": 0.06, "spin_orbit_coupling_included": true, "bare_ionisation_energy_eV": 4.44, "bare_electron_affinity_eV": 4.33}, "film": {"formula": "Ga2AsP", "space_group": "P-4m2", "lattice_lengths_A": [3.912, 3.912, 5.561], "face": "(112)", "cells_in_the_ending": 1, "outer_planes_before_relaxing": "Ga₂AsP, Ga₂AsP at 2.0 Å", "on_the_relaxed_bare_face": "each element's outermost atom lies at a depth of 0.0 Å for As, 0.1 Å for P and 0.7 Å for Ga", "note": "The lattice lengths are the unstrained crystal's, and the bare levels the strained film's.", "hse06_gap_eV": 1.76, "r2scan_rvv10_gap_without_spin_orbit_coupling_eV": 1.45, "spin_orbit_coupling_included": true, "bare_ionisation_energy_eV": 5.36, "bare_electron_affinity_eV": 3.6}, "fit": "2 cells of Ga₂AsP(112) on 3 of InGaSb₂(100), with [11-1] along [011], in 85.2 Å² and 156 atoms; the film is strained by −0.2% and −1.7% in the plane and +0.6% along its normal", "values": {"valence_offset_eV": -0.59, "conduction_offset_eV": 1.06, "work_of_separation_J_per_m2": 0.69, "shortest_distance_across_A": 2.56, "interface_dipole_eV": 0.33, "alignment": "straddling (type I), with the lower conduction edge in InGaSb₂ and the higher valence edge in InGaSb₂"}, "standard_errors": {"work_of_separation_J_per_m2": 0.01, "valence_offset_eV": 0.06, "conduction_offset_eV": 0.06, "interface_dipole_eV": 0.01, "shortest_distance_across_A": 0.08}, "definitions": {"valence_offset_eV": "The film's valence edge less the substrate's.", "conduction_offset_eV": "The film's conduction edge less the substrate's.", "work_of_separation_J_per_m2": "The energy to part the interface into two relaxed slabs, with the film still strained.", "shortest_distance_across_A": "The shortest distance between an atom of the substrate and one of the film.", "interface_dipole_eV": "How far joining raises the film's levels against the substrate's, from where a common vacuum level puts them.", "standard_errors": "Rough allowances for tied endings, a field in a slab, charge in r²SCAN's bands or a semimetal's gap on the k-mesh. They aren't statistical, and leave out the method's own error."}, "search": ["the learned potential PET-MAD, with D3's dispersion, relaxed 32 placings of 2 pairs of endings, and has a work of separation of 0.65 J/m² for this one", "InGaSb₂ ends, before relaxing and in one cell of its face, in InSb, GaSb at 2.2 Å", "Ga₂AsP ends, before relaxing and in one cell of its face, in Ga₂AsP, Ga₂AsP at 2.0 Å", "InGaSb₂'s indices are on its ordered cell's axes, and its (100) is the (110) face of its parent zincblende", "Ga₂AsP's indices are on its ordered cell's axes, and its (112) is the (110) face of its parent zincblende"], "other_endings": ["in the same DFT with InGaSb₂ ending in GaSb, InSb at 2.2 Å, which ranks 0.02 J/m² behind: valence offset −0.47 eV, conduction offset +1.18 eV, dipole +0.31 eV and work of separation 0.68 J/m², with a bare ionisation energy of 4.59 eV for InGaSb₂ and P–Ga nearest across (its joined cell's furthest atom, of Ga, moved 0.72 Å)", "another pair of endings ties with the first, in this ranking or in the potential's alone, so its values could have come first"], "bonding": "shortest distance across 2.56 Å (P–In, the film's atom first); contacts within 1.17 times their covalent radii and 0.7 Å of both atoms' shortest: P–In 1.2 per nm² at 2.56 Å, Ga–In 2.3 per nm² at 2.61–3.02 Å, As–Sb 1.2 per nm² at 2.66 Å, Ga–Sb 2.3 per nm² at 2.71 Å", "structure": {"cell_A": [[4.445, 6.388, 0.0], [-8.889, 6.388, 0.0], [0.0, 0.0, 57.6]], "symbols": "Ga Sb In Sb Ga Sb In Sb Ga Sb In Sb Ga Sb In Sb Ga Sb In Sb Ga Sb In Sb Ga Sb In Sb Ga Sb In Sb Ga Sb In Sb Ga Sb In Sb Ga Sb In Sb Ga Sb In Sb Ga Sb In Sb Ga Sb In Sb Ga Sb In Sb Ga As P Ga Ga As P Ga Ga As P Ga Ga As P Ga Ga As P Ga Ga As P Ga Ga As P Ga Ga As P Ga Ga As P Ga Ga As P Ga Ga As P Ga Ga As P Ga Ga As P Ga Ga As P Ga Ga As P Ga Ga As P Ga Ga As P Ga Ga As P Ga Ga As P Ga Ga As P Ga Ga As P Ga Ga As P Ga Ga As P Ga Ga As P Ga", "substrate_atoms": 60, "positions_from_the_learned_potential_A": [[-2.23, 9.15, 7.37], [-4.45, 7.95, 6.51], [-4.44, 6.47, 8.94], [-2.22, 11.12, 9.1], [-2.22, 9.58, 11.27], [-4.44, 8.1, 11.27], [-4.44, 6.39, 13.49], [-2.22, 11.07, 13.49], [-2.22, 9.58, 15.71], [-4.44, 8.1, 15.71], [-4.44, 6.39, 17.93], [-2.22, 11.07, 17.93], [-2.22, 9.58, 20.16], [-4.44, 8.1, 20.16], [-4.43, 6.44, 22.44], [-2.21, 11.13, 22.33], [-2.15, 9.63, 24.5], [-4.48, 8.3, 24.59], [-4.52, 6.86, 26.96], [-6.3, 4.63, 26.72], [-6.67, 9.15, 7.37], [-0.0, 1.56, 6.51], [0.0, 0.08, 8.94], [2.22, 4.74, 9.1], [2.22, 3.19, 11.27], [0.0, 1.71, 11.27], [0.0, 0.0, 13.49], [2.22, 4.68, 13.49], [2.22, 3.19, 15.71], [0.0, 1.71, 15.71], [0.0, 0.0, 17.93], [2.22, 4.68, 17.93], [2.22, 3.19, 20.16], [0.0, 1.71, 20.16], [-0.01, 0.02, 22.4], [2.2, 4.71, 22.33], [2.11, 3.26, 24.54], [0.05, 1.58, 24.74], [-4.32, 12.3, 26.79], [1.93, 4.8, 26.71], [-2.23, 2.76, 7.37], [-0.0, 7.95, 6.51], [0.0, 6.47, 8.94], [-2.22, 4.74, 9.1], [-2.22, 3.19, 11.27], [-0.0, 8.1, 11.27], [-0.0, 6.39, 13.49], [-2.22, 4.68, 13.49], [-2.22, 3.19, 15.71], [-0.0, 8.1, 15.71], [-0.0, 6.39, 17.93], [-2.22, 4.68, 17.93], [-2.22, 3.19, 20.16], [-0.0, 8.1, 20.16], [-0.04, 6.35, 22.34], [-2.25, 4.64, 22.41], [-2.18, 3.02, 24.57], [-0.02, 8.08, 24.53], [-0.23, 6.52, 26.82], [-2.42, 4.82, 26.47], [-3.67, 9.75, 50.4], [-3.88, 7.46, 51.09], [-1.66, 10.73, 50.97], [-5.99, 6.58, 50.37], [-0.68, 10.02, 48.93], [-5.16, 10.78, 48.83], [-7.36, 7.6, 48.79], [-2.99, 6.77, 48.89], [-6.24, 6.8, 46.86], [-1.8, 10.76, 46.87], [-4.02, 7.59, 46.88], [-4.07, 9.96, 46.81], [-2.93, 6.82, 44.93], [-7.37, 7.59, 44.89], [-5.16, 10.78, 44.89], [-0.73, 9.95, 44.85], [-4.05, 10.01, 42.95], [-4.04, 7.58, 42.91], [-1.83, 10.78, 42.92], [-6.3, 6.75, 42.88], [-0.72, 10.0, 40.98], [-5.16, 10.77, 40.94], [-7.39, 7.57, 40.94], [-2.97, 6.74, 40.9], [-6.28, 6.79, 39.0], [-1.83, 10.76, 38.97], [-4.06, 7.57, 38.97], [-4.09, 9.93, 38.93], [-2.95, 6.79, 37.03], [-7.39, 7.56, 36.99], [-5.18, 10.75, 37.0], [-0.76, 9.92, 36.96], [-4.07, 9.97, 35.06], [-4.06, 7.55, 35.02], [-1.85, 10.74, 35.02], [-6.32, 6.72, 34.98], [-0.69, 9.98, 33.09], [-5.19, 10.76, 33.1], [-7.43, 7.56, 33.03], [-2.98, 6.68, 33.05], [-6.34, 6.79, 31.06], [-1.78, 10.75, 31.08], [-4.12, 7.52, 31.2], [-4.0, 9.86, 31.23], [-3.15, 6.85, 29.2], [-7.3, 7.55, 28.87], [-4.89, 10.58, 29.26], [-0.85, 9.89, 28.98], [0.77, 6.56, 50.4], [0.56, 4.26, 51.09], [2.79, 7.53, 50.97], [-1.54, 3.38, 50.37], [3.76, 6.82, 48.93], [-0.71, 7.59, 48.83], [-2.92, 4.41, 48.79], [1.46, 3.58, 48.89], [-1.8, 3.6, 46.86], [2.65, 7.57, 46.87], [0.42, 4.39, 46.88], [0.38, 6.76, 46.81], [1.51, 3.62, 44.93], [-2.92, 4.4, 44.89], [-0.71, 7.59, 44.89], [3.71, 6.76, 44.85], [0.4, 6.81, 42.95], [0.4, 4.39, 42.91], [2.62, 7.58, 42.92], [-1.85, 3.56, 42.88], [3.72, 6.8, 40.98], [-0.71, 7.58, 40.94], [-2.95, 4.38, 40.94], [1.48, 3.55, 40.9], [-1.84, 3.6, 39.0], [2.61, 7.57, 38.97], [0.38, 4.37, 38.97], [0.36, 6.74, 38.93], [1.49, 3.59, 37.03], [-2.95, 4.37, 36.99], [-0.73, 7.56, 37.0], [3.69, 6.73, 36.96], [0.37, 6.78, 35.06], [0.38, 4.36, 35.02], [2.59, 7.55, 35.02], [-1.87, 3.53, 34.98], [3.69, 6.79, 33.11], [-0.74, 7.55, 33.04], [-2.9, 4.33, 33.01], [1.44, 3.54, 32.99], [-1.78, 3.59, 31.01], [2.53, 7.57, 31.11], [0.42, 4.37, 30.97], [0.26, 6.72, 30.98], [1.74, 3.6, 29.13], [-3.0, 4.37, 29.03], [-0.89, 7.54, 29.07], [4.05, 6.46, 29.69]], "relaxed_positions_A": [[-2.23, 9.15, 7.37], [-4.45, 7.95, 6.51], [-4.44, 6.47, 8.94], [-2.22, 11.12, 9.1], [-2.22, 9.58, 11.27], [-4.44, 8.1, 11.27], [-4.44, 6.39, 13.49], [-2.22, 11.07, 13.49], [-2.22, 9.58, 15.71], [-4.44, 8.1, 15.71], [-4.44, 6.39, 17.93], [-2.22, 11.07, 17.93], [-2.22, 9.58, 20.16], [-4.44, 8.1, 20.16], [-4.43, 6.45, 22.45], [-2.21, 11.14, 22.31], [-2.14, 9.64, 24.48], [-4.47, 8.3, 24.58], [-4.53, 6.88, 26.97], [-6.29, 4.64, 26.71], [-6.67, 9.15, 7.37], [-0.0, 1.56, 6.51], [0.0, 0.08, 8.94], [2.22, 4.74, 9.1], [2.22, 3.19, 11.27], [0.0, 1.71, 11.27], [0.0, 0.0, 13.49], [2.22, 4.68, 13.49], [2.22, 3.19, 15.71], [0.0, 1.71, 15.71], [0.0, 0.0, 17.93], [2.22, 4.68, 17.93], [2.22, 3.19, 20.16], [0.0, 1.71, 20.16], [-0.01, 0.03, 22.41], [2.2, 4.7, 22.32], [2.1, 3.25, 24.52], [0.04, 1.57, 24.75], [-4.33, 12.25, 26.79], [1.92, 4.78, 26.71], [-2.23, 2.76, 7.37], [-0.0, 7.95, 6.51], [0.0, 6.47, 8.94], [-2.22, 4.74, 9.1], [-2.22, 3.19, 11.27], [0.0, 8.1, 11.27], [0.0, 6.39, 13.49], [-2.22, 4.68, 13.49], [-2.22, 3.19, 15.71], [0.0, 8.1, 15.71], [0.0, 6.39, 17.93], [-2.22, 4.68, 17.93], [-2.22, 3.19, 20.16], [0.0, 8.1, 20.16], [-0.04, 6.34, 22.34], [-2.25, 4.63, 22.42], [-2.18, 3.01, 24.56], [-0.03, 8.08, 24.52], [-0.23, 6.53, 26.82], [-2.41, 4.82, 26.47], [-3.67, 9.76, 50.42], [-3.88, 7.46, 51.11], [-1.65, 10.73, 50.98], [-5.98, 6.58, 50.38], [-0.68, 10.02, 48.94], [-5.15, 10.79, 48.85], [-7.36, 7.61, 48.81], [-2.98, 6.78, 48.91], [-6.23, 6.8, 46.88], [-1.79, 10.77, 46.89], [-4.02, 7.59, 46.9], [-4.06, 9.96, 46.83], [-2.93, 6.82, 44.94], [-7.36, 7.6, 44.9], [-5.15, 10.79, 44.91], [-0.73, 9.96, 44.87], [-4.04, 10.01, 42.97], [-4.04, 7.59, 42.93], [-1.82, 10.78, 42.93], [-6.29, 6.76, 42.89], [-0.72, 10.0, 40.99], [-5.15, 10.78, 40.95], [-7.38, 7.58, 40.96], [-2.96, 6.75, 40.92], [-6.28, 6.8, 39.02], [-1.83, 10.77, 38.98], [-4.06, 7.57, 38.99], [-4.08, 9.94, 38.95], [-2.95, 6.79, 37.05], [-7.39, 7.57, 37.01], [-5.17, 10.76, 37.01], [-0.75, 9.93, 36.97], [-4.07, 9.98, 35.07], [-4.06, 7.56, 35.03], [-1.85, 10.75, 35.04], [-6.31, 6.73, 35.0], [-0.68, 9.98, 33.1], [-5.19, 10.77, 33.11], [-7.43, 7.56, 33.05], [-2.98, 6.68, 33.06], [-6.34, 6.79, 31.08], [-1.76, 10.75, 31.09], [-4.12, 7.54, 31.2], [-3.99, 9.88, 31.23], [-3.17, 6.86, 29.19], [-7.28, 7.55, 28.88], [-4.9, 10.58, 29.25], [-0.86, 9.9, 28.97], [0.78, 6.56, 50.42], [0.57, 4.27, 51.11], [2.79, 7.54, 50.98], [-1.54, 3.39, 50.38], [3.77, 6.83, 48.94], [-0.71, 7.6, 48.85], [-2.91, 4.41, 48.81], [1.46, 3.58, 48.91], [-1.79, 3.61, 46.88], [2.65, 7.57, 46.89], [0.43, 4.4, 46.9], [0.38, 6.77, 46.83], [1.52, 3.63, 44.94], [-2.92, 4.4, 44.9], [-0.71, 7.6, 44.91], [3.72, 6.77, 44.87], [0.4, 6.82, 42.97], [0.41, 4.4, 42.93], [2.62, 7.59, 42.93], [-1.85, 3.56, 42.89], [3.73, 6.81, 40.99], [-0.71, 7.58, 40.95], [-2.94, 4.39, 40.96], [1.48, 3.56, 40.92], [-1.83, 3.61, 39.02], [2.62, 7.57, 38.98], [0.39, 4.38, 38.99], [0.36, 6.74, 38.95], [1.5, 3.6, 37.05], [-2.94, 4.37, 37.01], [-0.73, 7.56, 37.01], [3.69, 6.73, 36.97], [0.38, 6.78, 35.07], [0.39, 4.36, 35.03], [2.6, 7.56, 35.04], [-1.87, 3.53, 35.0], [3.69, 6.79, 33.12], [-0.73, 7.56, 33.04], [-2.9, 4.33, 33.02], [1.44, 3.54, 32.99], [-1.78, 3.6, 31.02], [2.53, 7.58, 31.11], [0.42, 4.37, 30.99], [0.26, 6.72, 30.98], [1.73, 3.6, 29.14], [-3.01, 4.38, 29.03], [-0.89, 7.55, 29.08], [4.05, 6.46, 29.71]], "largest_force_eV_per_A": 0.022}, "notes_on_the_results": {"warnings": ["r²SCAN inverts InGaSb₂'s bands, at least with spin–orbit coupling, so its shifts are those of its p and s levels at Γ, which were told apart once beforehand. Its edges are less sure for that."]}, "run_times": ["structure search with the learned potential PET-MAD and D3 (156 atoms): 326 s on 16 vCPUs (AMD EPYC).", "r²SCAN+rVV10 potentials and edges of a bulk crystal in our DFT code, 2 runs (4 atoms): 4 to 7 s each on 16 vCPUs (AMD EPYC, Intel Xeon).", "HSE06 band edges of a bulk crystal in our DFT code, 2 runs (4 atoms): 6 s each on 16 vCPUs (AMD EPYC).", "r²SCAN+rVV10 relaxation of a slab in our DFT code, 5 runs (60 to 156 atoms): 61 to 338 s each on 16 vCPUs (AMD EPYC).", "r²SCAN+rVV10 single point of a slab in our DFT code, 5 runs (60 to 156 atoms): 40 to 330 s each on 16 vCPUs (AMD EPYC, Intel Xeon)."]}